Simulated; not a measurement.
{"formula": "La3Ir3Si7", "space_group": "Amm2", "property": "orbital make-up of the electronic states", "method": {"name": "r²SCAN, with Löwdin's projections of the states", "program": "our DFT code", "known_error": "In our tests on 61 crystals, our DFT code and VASP agreed within 0.05 eV on a centre and 1 point on a share nine times in ten, but another choice of orbitals often changes a share by 10 to 60% of itself, and typically moves a centre by 0.1 eV, or by 0.3 for an early metal's d and 0.7 for a metal's p."}, "notes": ["Our DFT code projects the states on free atoms' orbitals, made orthogonal by Löwdin's method, and our own script averages over energy, so counts and shares are approximate.", "A shell's centre is the mean energy of the middle 80% of its filled states, over all its element's atoms, and its marks are the means around their 10% and 90% points. Its count includes its share of the bonds, so a formally empty shell has one too.", "Energies are from the Fermi level, and states are counted down to −12 eV, or −17 for La 5d and Si 3p. A shell may have gaps between its marks, so its centre is a mean and needn't be a level. Weight in a distant band can pull a mark far out, and the centre too.", "Densities of states are of both spins, and are converged to about 5%, except beside narrow peaks and in dips. Those at the Fermi level are averaged over about 0.1 eV, so beside a steep edge they take in its tail.", "The rest of the states lies in shells that aren't named, such as most elements' outer s, or in no orbital, as between the atoms. Most metals' empty p shells aren't projected on, so their neighbours' counts and shares take in part of that weight.", "The d shell of La is wide enough to take in part of the neighbours' states, so its weight in the filled states and at the Fermi level can be too high.", "The f shell of La is empty in the free atom, so its count is mixed in from other states, and its weight in the filled states and at the Fermi level depends much on the projection.", "These states are calculated without spin–orbit coupling, which would split Ir 5d."], "values": {"filled_shells": {"La 5d": {"electrons_per_atom": 2.2, "centre_eV": -2.94, "lower_mark_eV": -8.4, "upper_mark_eV": -0.5}, "La 4f": {"electrons_per_atom": 0.2, "centre_eV": -1.94, "lower_mark_eV": -5.8, "upper_mark_eV": -0.2}, "Ir 5d": {"electrons_per_atom": 8.1, "centre_eV": -3.36, "lower_mark_eV": -5.7, "upper_mark_eV": -1.3}, "Si 3p": {"electrons_per_atom": 2.7, "centre_eV": -3.72, "lower_mark_eV": -8.1, "upper_mark_eV": -0.9}}, "states_at_the_fermi_level_per_eV_per_atom": 0.4, "mean_states_per_eV_per_atom_in_ranges_from_the_fermi_level": {"−1.5 to 0 eV": 0.52, "−0.3 to 0 eV": 0.38, "0 to 0.3 eV": 0.42, "0 to 1.5 eV": 0.34}, "shares_at_the_fermi_level_percent": {"Si 3p": 34, "La 5d": 27, "Ir 5d": 21, "La 4f": 5, "the rest": 13}, "states_at_the_fermi_level_per_eV_per_atom_of_its_element": {"La 5d": 0.46, "La 4f": 0.09, "Ir 5d": 0.36, "Si 3p": 0.25}}, "structure": {"cell": {"a": 4.313, "b": 4.251, "c": 26.831}, "sites": [["La", "2a", 0, 0, 0], ["La", "2a", 0, 0, 0.3686], ["La", "2b", 0.5, 0, 0.6823], ["Ir", "2a", 0, 0, 0.234], ["Ir", "2b", 0.5, 0, 0.5523], ["Ir", "2b", 0.5, 0, 0.8224], ["Si", "2a", 0, 0, 0.1474], ["Si", "2a", 0, 0, 0.5924], ["Si", "2a", 0, 0, 0.7778], ["Si", "2b", 0.5, 0, 0.093], ["Si", "2b", 0.5, 0, 0.2776], ["Si", "2b", 0.5, 0, 0.4618], ["Si", "2b", 0.5, 0, 0.9108]], "relaxed_in": "r²SCAN", "starting_structure": "a guess, made by putting other elements into another crystal's structure, and relaxing or resizing it with learned potentials"}, "ground_state": {"method": "r²SCAN", "program": "our DFT code", "energy_above_hull_meV_per_atom": 4, "magnetic_order": "none"}, "notes_on_the_results": {"notes": ["Within 1.5 eV of the Fermi level the density of states, per eV and atom and averaged over about 0.1 eV, is highest (0.62) at −0.75 eV. Within 1.5 eV of the Fermi level it is lowest (0.24) at +1.10 eV."]}, "run_times": {"this_property": ["Our DFT code, r²SCAN single point with density of states (13 atoms, 648 k-points, 3,840-point k-mesh for the density of states): 2.4 min on 16 vCPUs (AMD EPYC)."]}}